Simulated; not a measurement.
{"formula": "Ba2VSe3F2", "space_group": "Pnma", "property": "orbital make-up of the electronic states", "method": {"name": "r²SCAN, with Löwdin's projections of the states", "program": "our DFT code", "known_error": "In our tests on 61 crystals, our DFT code and VASP agreed within 0.05 eV on a centre and 1 point on a share nine times in ten, but another choice of orbitals often changes a share by 10 to 60% of itself, and typically moves a centre by 0.1 eV, or by 0.3 for an early metal's d and 0.7 for a metal's p."}, "notes": ["Our DFT code projects the states on free atoms' orbitals, made orthogonal by Löwdin's method, and our own script averages over energy, so counts and shares are approximate.", "A shell's centre is the mean energy of the middle 80% of its filled states, over all its element's atoms, and its marks are the means around their 10% and 90% points. Its count includes its share of the bonds, so a formally empty shell has one too.", "What a shell has below the lowest energy that is counted, as in the 2s bands of N, O and F, is left out, so its count can be short.", "Energies are from the valence-band top, and states are counted down to −12 eV, or −17 for Ba 5p. A shell may have gaps between its marks, so its centre is a mean and needn't be a level. Weight in a distant band can pull a mark far out, and the centre too.", "The shares of the highest filled and the lowest empty state are means over any states that are degenerate with them. Those within 0.3 eV can differ, since a flatter band nearby can outweigh that state.", "The rest of the states lies in shells that aren't named, such as most elements' outer s, or in no orbital, as between the atoms. Most metals' empty p shells aren't projected on, so their neighbours' counts and shares take in part of that weight.", "The empty d shell of Ba is projected on for the shares, and not for the counts.", "The d shell of Ba is wide enough to take in part of the neighbours' states, so its weight in the filled states can be too high.", "These states are calculated without spin–orbit coupling, which would split Ba 5p and Se 4p.", "The remaining notes are on the crystal's structure and ground state.", "r²SCAN can choose the wrong magnetic order, or give one to a crystal that really has none."], "caution": "The crystal's structure or ground state is in some doubt; see the notes after the results.", "structure": {"cell": {"a": 6.339, "b": 19.256, "c": 6.505}, "sites": [["Ba", "8d", 0.2485, 0.0739, 0.0051], ["V", "4c", 0.3448, 0.25, 0.4016], ["Se", "4c", 0.2249, 0.25, 0.054], ["Se", "8d", 0.249, 0.1416, 0.5182], ["F", "8d", -0.0001, 0.0005, 0.7486]], "relaxed_in": "r²SCAN", "starting_structure": "a guess, made by putting other elements into another crystal's structure, and relaxing or resizing it with learned potentials"}, "values": {"filled_shells": {"Ba 5p": {"electrons_per_atom": 6.0, "centre_eV": -12.29, "lower_mark_eV": -12.8, "upper_mark_eV": -11.4}, "V 3d": {"electrons_per_atom": 3.6, "centre_eV": -2.01, "lower_mark_eV": -3.2, "upper_mark_eV": -0.1}, "Se 4p": {"electrons_per_atom": 4.8, "centre_eV": -2.14, "lower_mark_eV": -3.4, "upper_mark_eV": -1.0}, "F 2p": {"electrons_per_atom": 5.7, "centre_eV": -4.66, "lower_mark_eV": -4.9, "upper_mark_eV": -4.3}}, "shares_within_0.3_eV_of_the_valence_band_top_percent": {"V 3d": 70, "Se 4p": 24, "Ba 5d": 3, "the rest": 3}, "shares_within_0.3_eV_of_the_conduction_band_bottom_percent": {"V 3d": 68, "Se 4p": 24, "Ba 5d": 5, "the rest": 3}, "shares_of_the_highest_filled_state_percent": {"V 3d": 73, "Se 4p": 23, "Ba 5d": 2, "F 2p": 1, "the rest": 2}, "shares_of_the_lowest_empty_state_percent": {"V 3d": 69, "Se 4p": 22, "Ba 5d": 5, "the rest": 3}, "other_spins_edge_below_the_valence_band_top_eV": 0.84, "other_spins_edge_above_the_conduction_band_bottom_eV": 0.76, "top_and_bottom_have_opposite_spins": false}, "ground_state": {"method": "r²SCAN", "program": "our DFT code", "energy_above_hull_meV_per_atom": 0, "magnetic_order": "ferromagnetic", "kind_of_order_is_decided_in_this_method": false}, "notes_on_the_results": {"notes": ["The highest energy at which Ba 5p holds most of the states is −11.94 eV, with no empty range between that and the next filled states.", "The remaining notes are on the crystal's structure and ground state.", "The magnetic order is undecided, since the lowest states are too close to rank with confidence.", "Without a U, the gap in r²SCAN of a compound with moments on an open d shell can be several times too narrow."]}, "run_times": {"this_property": ["Our DFT code, r²SCAN single point with density of states, 2 runs (32 atoms, 75 k-points, 243-point k-mesh for the density of states, spin-polarised): 3.5 to 3.8 min each on 16 vCPUs (AMD EPYC).", "Of these, the runs added for the analysis of the shells (methods run: r²SCAN) used 56 vCPU-minutes.", "Of these, the runs added for the analysis of the band edges (methods run: r²SCAN) used 61 vCPU-minutes.", "A calculation may also rest on runs that weren't added for it."]}}